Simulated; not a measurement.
{"film": "amorphous In–Zn oxide (In:Zn = 2:1)", "defect": "one H in an oxygen vacancy", "series": "Single H atoms in oxygen vacancies in amorphous In–Zn oxide (In:Zn = 2:1), from site to site", "method": "Plane-wave PAW DFT in our DFT code, at the one k-point (¼, ¼, ¼) and at the film's own fixed lattice. r²SCAN found the structures, with the middle of a smooth cutoff at 330 eV in the searches and then at 540 eV. HSE06, DD-PBE0 and HISS are single points at those structures, at 510 eV. DD-PBE0 has 1/ε∞ = 0.246 of exact exchange, by the film's calculated ε∞, and HISS is a double range-separated hybrid. An even number of electrons was relaxed without spin, and then tested for a lower magnetic state in r²SCAN, but in the hybrids only at saddles with a narrow gap. \"HSE06, relaxed\" is no single point, but has each structure converged again in HSE06. At each charge DFT relaxed starting structures about the site, and for a full shell that stayed there a learned potential proposed more. The lowest form at the site was taken, which needn't be the lowest in the cell. Where hops were searched, it then settled, step by step, into any lower minimum that it reaches with its electrons kept, either over less than 0.2 eV or, if that minimum is no hop away, by a way no higher than its lowest hop. Values are for the settled form unless they say otherwise. Only forms with the H on metal were searched, and a hydroxyl beside trapped electrons may lie lower. Further electrons count as the defect's if a metal within 4.2 Å of the H has a good share of them, so their trap may be a new bond beside it. Some starts at −1 moved metals or an O by 1 to 3 Å to make room for one, and how fast such a form arises is unknown. The learned potential followed up only the first round of those starts, and only where that gave a new or lower form. A hop moves an O or H by over 1.5 Å to another site, or changes what an H is bonded to. It keeps any trapped electrons at every minimum and saddle on its way, and in r²SCAN has a barrier back of at least 0.15 eV. Its barrier is r²SCAN's highest saddle over the start, with no zero-point energy or correction for images. Where it has several, those within 0.1 eV of that one were tested too, and some lower ones, as where its prefactor is large. Its rate adds the waiting time over any of them that lengthens the wait by a quarter or more in some method. An untested one may still be the slowest. A rate is along that one way, and counts no time in any minimum but the start. A hop's end may fall further. A single hop may be undone, so these aren't the activation energies of diffusion. Climbing-image nudged elastic bands (NEBs) ran towards the likeliest neighbouring minima. A saddle was sought at each hump, and any that converged was relaxed down both sides, until saddles, or NEBs with no hump, joined the two ends, or a few rounds had run. The lowest hops found are given, with each sort of end in turn. Rates are from harmonic transition-state theory with quantum modes and no thermal expansion, times Skodje and Truhlar's tunnelling factor for a parabolic barrier. A prefactor is one saddle's rate divided by exp(−barrier/kT), so it includes the zero-point energy, which the barrier leaves out. Every method's rate has r²SCAN's prefactor, in which any other mode within 15 cm⁻¹ of zero counts as 15. The modes are the whole cell's, at the lower cutoff. Structures and charges are r²SCAN's. In, Ga and Zn count as bonded to O within 2.65, 2.35 and 2.5 Å, and to H within 2.45, 2.2 and 2.25. A bond to O is broken or made if it passes that by 0.15 Å on both sides. Coordinates are in Å from the O, the vacant site, the H or the middle of two H.", "film's_making": "The film is modelled by 8 cubic, periodic and stoichiometric cells of 168 atoms, with no surface and no hydrogen of their own. A learned potential cooled each from a melt, at 30 K/ps from 1,900 to 700 K, at no pressure. Most compositions were cooled more slowly, but those like this one then tend to crystallise. r²SCAN relaxed the cells to zero pressure, though a cube keeps a shear stress of about 1 GPa, and aged them: it put a vacancy (neutral, and +2) or a proton at each O, or a hydride beside each metal atom, relaxed, undid that and relaxed again, and kept any form that was over 0.04 eV lower with no O–O or metal–metal bond. A wider search can still find lower ones. A sputtered or ALD film isn't made so, and its structure may differ.", "known_errors": "At 34 sites r²SCAN's search was repeated with twice the effort and another seed. Of their 50 lowest barriers, 37 stayed within 0.05 eV. The rest moved by a median of 24%, and three several-fold, mostly as the defect began in another form. At the full cutoff and with opposite finite differences, 12 hops' r²SCAN prefactors moved by 0.08 of a decade (root mean square; 20%), but the harmonic approximation itself wasn't tested. Converged again in cells eight times as large, in r²SCAN at the lower cutoff, 61 barriers moved by 0.10 eV (root mean square; 12% of their mean), and most where the defect rearranges the film widely. Nine more had saddles whose filled level lay over r²SCAN's conduction edge or within 0.3 eV of it, and at least four of those ionised. Even with their electrons kept at the defect, the nine fell by 25% on average (17% in HSE06 at those structures), and two by over 75%. At the same structures, 31 r²SCAN barriers differed in VASP by 0.05 eV (root mean square; 6%). Against the RPA at the same structures, 36 barriers of defects with H were on average 12% lower in r²SCAN, and 7 to 8% in HSE06 and DD-PBE0, while HISS's scattered by 12%. For 24 of bare vacancies, the root mean square difference was 5% in HSE06 and DD-PBE0, 10% in r²SCAN and 14% in HISS.", "lab_check": "We found no measured barrier or rate that is known to be this defect's, so these values are unchecked. Models of films' anneals and transistors' drift that were built on like calculations have missed their tests against measurements.", "cell": {"atoms": "In48 Zn24 O96", "side_Å": 13.01, "film's_density_g/cm³": 6.48}, "site": "cell 6, site 77 (InZn2), an O that was chosen at random, apart from its cell's others", "charges": [{"charge": "+1", "start": {"vacant_O_site_in_the_perfect_film": {"its_metals_(and_how_many_O_each_has)": "Zn at 1.87 Å (4 O), In at 2.04 Å (5 O), Zn at 2.05 Å (5 O)", "Bader_charge_e": -1.27, "electron's_potential_energy_over_the_mean_at_O_eV": 0.33}, "hydrogen_is": "H on metal", "hydrogen": [{"nearest_O_Å": 2.655, "its_metals": "Zn at 1.79 Å (3 O), In at 1.87 Å (4 O)", "Bader_charge_e": -0.43}]}, "search": "48 relaxations at neighbouring places, 40 NEBs and 44 saddles", "ionising": "It can give electrons to the conduction band, as it becomes a hydroxyl. In r²SCAN the lowest such way found has its top 1.34 eV over the start. That is only an upper bound, and has no rate, since the band lies well over its true edge at this k-point.", "hops": [{"hop": "from H on metal to a hydroxyl", "saddles_on_the_way": 1, "H_moves_Å": [2.28], "film's_change": {"furthest_move": "In by 0.23 Å"}, "saddle": {"its_unstable_mode_moves_most": "H", "hydrogen": [{"nearest_O_Å": 1.591, "its_metals": "In at 2.01 Å (4 O), Zn at 2.13 Å (3 O)", "Bader_charge_e": -0.09}], "atoms_within_3.5_Å_of_the_moving_H_xyz": "H 0.00 0.00 0.00; O -0.08 0.21 1.58; In -0.88 1.13 -1.40; Zn 1.58 -0.90 -1.11; O 2.27 0.94 -1.41; Zn -0.74 -1.43 2.38; O -1.42 -2.41 0.84; O -1.88 2.47 0.09; O -2.80 0.16 -1.35; O 2.93 -0.42 0.99; In 1.89 0.86 2.36; In -0.65 2.47 1.84; Zn 1.82 -2.26 1.30; O 1.50 2.70 1.12; In -2.92 -1.57 -0.23; Zn 1.73 2.73 -0.80; O 0.09 2.95 -1.82; O 2.15 -2.68 -0.57", "imaginary_wavenumber_cm⁻¹": 1177}, "end": {"hydrogen_is": "a hydroxyl", "hydrogen": [{"nearest_O_Å": 0.976, "next_O_Å": 2.58, "between_those_O_Å": 2.94, "nearest_O's_metals": "Zn at 1.98 Å (4 O), In at 2.30 Å (6 O), In at 2.46 Å (6 O)", "Bader_charge_e": 0.53}], "trapped_electrons": {"of_the_highest_filled_level": "In with 4 O has 20% (and gains 0.68 e), Zn with 3 O has 13% (and gains 0.31 e)", "closest_of_those_metals": "In–Zn at 3.02 Å, against 3.63 in the perfect film"}}, "end_over_the_start_eV": {"r²SCAN": -0.38, "HSE06": -0.43, "DD-PBE0": -0.42, "HISS": -0.23, "HSE06, relaxed": -0.43}, "barrier_eV": {"r²SCAN": 0.89, "HSE06": 0.96, "DD-PBE0": 0.96, "HISS": 1.2, "HSE06, relaxed": 0.96}, "barrier's_range_across_methods": {"eV": 0.31, "percent_of_their_mean": 31}, "repeats": [{"method": "Exact exchange with RPA correlation in our DFT code, on r²SCAN's orbitals, with a screening cutoff of 200 eV and at the same k-point and structures. The program warns of so coarse a mesh, but in one InGaZnO₄ cell a 2×2×2 one moved a level and two barriers by under 0.01 eV (about 1% of a barrier).", "barrier_eV": 1.02}], "zero-point_change_eV": -0.09, "rates": {"100 °C": {"prefactor_THz": 1300.0, "log10_of_the_rate_per_second": {"r²SCAN": 3.1, "HSE06": 2.2, "DD-PBE0": 2.1, "HISS": -1.1, "HSE06, relaxed": 2.1}, "range_in_decades": 4.2, "H's_rate_over_D's": 3.3}, "250 °C": {"prefactor_THz": 470.0, "log10_of_the_rate_per_second": {"r²SCAN": 6.1, "HSE06": 5.5, "DD-PBE0": 5.4, "HISS": 3.1, "HSE06, relaxed": 5.4}, "range_in_decades": 3.0, "H's_rate_over_D's": 2.1}, "400 °C": {"prefactor_THz": 320.0, "log10_of_the_rate_per_second": {"r²SCAN": 7.8, "HSE06": 7.3, "DD-PBE0": 7.3, "HISS": 5.5, "HSE06, relaxed": 7.3}, "range_in_decades": 2.3, "H's_rate_over_D's": 1.7}}, "notes": ["At the end, in r²SCAN, the highest filled level lies over the conduction edge or within 0.3 eV of it, so in a larger cell the band may take its electrons."]}, {"hop": "from H on metal to a hydroxyl", "saddles_on_the_way": 3, "H_moves_Å": [2.34], "film's_change": {"furthest_move": "Zn by 1.17 Å", "move_over_0.5_Å": "3 Zn, 1 In and 1 O", "bonds_broken": "1 In–O and 3 Zn–O", "bonds_made": "3 In–O and 3 Zn–O"}, "saddle": {"its_unstable_mode_moves_most": "H", "hydrogen": [{"nearest_O_Å": 1.536, "its_metals": "Zn at 1.75 Å (3 O), In at 1.97 Å (4 O)", "Bader_charge_e": -0.12}], "atoms_within_3.5_Å_of_the_moving_H_xyz": "H 0.00 0.00 0.00; O 1.17 0.97 -0.21; Zn -0.22 -1.73 -0.20; In -1.70 0.87 0.49; Zn 1.14 0.35 -1.98; O 1.05 -1.75 -1.94; Zn 0.71 2.80 0.29; O -1.04 2.65 -0.64; O -1.22 0.40 2.62; O 1.94 -0.38 2.21; Zn 2.84 0.54 0.68; O 1.20 -2.76 0.62; O -0.32 0.42 -3.26; Zn 0.87 -2.15 2.41", "imaginary_wavenumber_cm⁻¹": 1039}, "end": {"hydrogen_is": "a hydroxyl", "hydrogen": [{"nearest_O_Å": 0.972, "next_O_Å": 2.11, "between_those_O_Å": 2.75, "nearest_O's_metals": "Zn at 1.94 Å (4 O), Zn at 2.04 Å (4 O), Zn at 2.05 Å (4 O)", "Bader_charge_e": 0.57}], "trapped_electrons": {"of_the_highest_filled_level": "Zn with 3 O has 18% (and gains 0.48 e), In with 4 O has 16% (and gains 0.60 e)", "closest_of_those_metals": "Zn–In at 2.82 Å, against 3.63 in the perfect film"}}, "end_over_the_start_eV": {"r²SCAN": -0.11, "HSE06": -0.12, "DD-PBE0": -0.12, "HISS": 0.16, "HSE06, relaxed": -0.1}, "barrier_eV": {"r²SCAN": 1.06, "HSE06": 1.17, "DD-PBE0": 1.17, "HISS": 1.47, "HSE06, relaxed": 1.19}, "barrier's_range_across_methods": {"eV": 0.41, "percent_of_their_mean": 34}, "zero-point_change_eV": -0.09, "rates": {"100 °C": {"prefactor_THz": 110.0, "log10_of_the_rate_per_second": {"r²SCAN": -0.2, "HSE06": -1.8, "DD-PBE0": -1.8, "HISS": -5.8, "HSE06, relaxed": -2.0}, "range_in_decades": 5.6, "H's_rate_over_D's": 2.4}, "250 °C": {"prefactor_THz": 51.0, "log10_of_the_rate_per_second": {"r²SCAN": 3.5, "HSE06": 2.4, "DD-PBE0": 2.4, "HISS": -0.4, "HSE06, relaxed": 2.3}, "range_in_decades": 4.0, "H's_rate_over_D's": 1.8}, "400 °C": {"prefactor_THz": 38.0, "log10_of_the_rate_per_second": {"r²SCAN": 5.7, "HSE06": 4.8, "DD-PBE0": 4.8, "HISS": 2.6, "HSE06, relaxed": 4.7}, "range_in_decades": 3.1, "H's_rate_over_D's": 1.6}}}, {"hop": "from H on metal to a hydroxyl", "saddles_on_the_way": 2, "H_moves_Å": [2.18], "film's_change": {"furthest_move": "O by 0.92 Å", "move_over_0.5_Å": "1 O", "bonds_broken": "1 Zn–O", "bonds_made": "1 In–O"}, "saddle": {"its_unstable_mode_moves_most": "H", "hydrogen": [{"nearest_O_Å": 1.578, "its_metals": "Zn at 1.71 Å (2 O)", "Bader_charge_e": -0.03}], "atoms_within_3.5_Å_of_the_moving_H_xyz": "H 0.00 0.00 0.00; O -0.78 -0.95 0.99; Zn 1.40 -0.18 -0.96; In -0.57 2.34 -0.95; In -2.60 -0.38 0.20; O 0.23 1.53 2.20; Zn -0.37 -0.15 2.83; Zn 2.20 -0.93 1.70; O -2.44 1.37 -0.90; O 2.54 -1.51 -0.14; O 0.23 -2.78 -1.13; Zn -0.58 -2.93 0.60; O -2.51 -1.20 -1.82", "imaginary_wavenumber_cm⁻¹": 1105}, "end": {"hydrogen_is": "a hydroxyl", "hydrogen": [{"nearest_O_Å": 0.975, "next_O_Å": 2.67, "between_those_O_Å": 3.0, "nearest_O's_metals": "Zn at 2.11 Å (4 O), In at 2.13 Å (5 O), Zn at 2.24 Å (4 O)", "Bader_charge_e": 0.54}], "trapped_electrons": {"of_the_highest_filled_level": "Zn with 2 O has 16% (and gains 0.58 e), In with 4 O has 14% (and gains 0.57 e)", "closest_of_those_metals": "Zn–In at 2.86 Å, against 3.63 in the perfect film"}}, "end_over_the_start_eV": {"r²SCAN": 0.18, "HSE06": 0.17, "DD-PBE0": 0.17, "HISS": 0.39, "HSE06, relaxed": 0.19}, "barrier_eV": {"r²SCAN": 1.47, "HSE06": 1.67, "DD-PBE0": 1.67, "HISS": 1.99, "HSE06, relaxed": 1.67}, "barrier's_range_across_methods": {"eV": 0.51, "percent_of_their_mean": 30}, "zero-point_change_eV": -0.09, "rates": {"100 °C": {"prefactor_THz": 2000.0, "log10_of_the_rate_per_second": {"r²SCAN": -4.6, "HSE06": -7.2, "DD-PBE0": -7.3, "HISS": -11.6, "HSE06, relaxed": -7.3}, "range_in_decades": 7.0, "H's_rate_over_D's": 2.7}, "250 °C": {"prefactor_THz": 810.0, "log10_of_the_rate_per_second": {"r²SCAN": 0.7, "HSE06": -1.2, "DD-PBE0": -1.2, "HISS": -4.2, "HSE06, relaxed": -1.2}, "range_in_decades": 5.0, "H's_rate_over_D's": 1.9}, "400 °C": {"prefactor_THz": 580.0, "log10_of_the_rate_per_second": {"r²SCAN": 3.7, "HSE06": 2.3, "DD-PBE0": 2.3, "HISS": -0.1, "HSE06, relaxed": 2.2}, "range_in_decades": 3.9, "H's_rate_over_D's": 1.7}}}], "notes": ["The search ended while the defect was still finding lower forms, so few of this one's hops were tried."]}], "note_on_the_runs": "A run of rough relaxations has up to four, with the time of all and the steps of the longest.", "run_times": ["rough r²SCAN relaxations of a search, in our DFT code, 17 runs (168 atoms): 347 to 1,078 s each on 4 vCPUs (AMD EPYC, AMD EPYC 9755, Intel Xeon).", "rough r²SCAN bands, with their saddles and descents, in our DFT code, 40 runs (168 atoms): 80 to 2,882 s each on 8 vCPUs (AMD EPYC, AMD EPYC 9755, Intel Xeon).", "r²SCAN saddle search and single point, in our DFT code, 4 runs (168 atoms): 184 to 706 s each on 8 vCPUs (AMD EPYC, Intel Xeon).", "single points in HSE06, DD-PBE0, HISS, with the search for lower states, in our DFT code, 4 runs (168 atoms): 43 to 140 s each on one H100.", "HSE06 saddle search and single point, in our DFT code, 2 runs (168 atoms): 31 to 32 s each on one H100.", "r²SCAN relaxation and single point, in our DFT code, 3 runs (168 atoms): 165 to 196 s each on 8 vCPUs (AMD EPYC).", "HSE06 relaxation and single point, in our DFT code, 2 runs (168 atoms): 27 to 30 s each on one H100.", "the whole cell's rough r²SCAN force constants, by finite differences, in our DFT code, 4 runs (168 atoms): 180 to 224 s each on one H100.", "single points in HSE06, DD-PBE0, HISS, with the search for lower states, in our DFT code, 2 runs (168 atoms): 37 to 50 s each on one H200.", "HSE06 relaxation and single point, in our DFT code (168 atoms): 24 s on one H200.", "HSE06 saddle search and single point, in our DFT code (168 atoms): 31 s on one H200.", "single point with r²SCAN, then the RPA, in our DFT code, 2 runs (168 atoms): 105 to 261 s each on one H100."]}